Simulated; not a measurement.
{"formula": "Y3Mn2C6", "space_group": "P6_3/m", "property": "magnetocrystalline anisotropy and orbital moments", "method": {"name": "r²SCAN with spin–orbit coupling, in the projected form, by second variation, summed by tetrahedra, without the spins' canting", "program": "dft", "known_error": "On 20 ferromagnetic metals in our tests, given their measured structures and orders, it had the measured easy direction for 16 and the anisotropy constant within a factor of two for 10, but another order can reverse its sign. r²SCAN has no unique form for spins that can tilt. On 60 random magnets with small cells, in the DFT code but with smearing, older PAW data and coarser k-meshes, the spin–orbit part in its multicollinear form, which we trust less, differed from the projected form's by a median of 21%, and had the other sign for 6."}, "notes": ["The anisotropy is for 0 K, and includes the dipolar energy. We haven't tested the orbital moments against measurements.", "An element's sites are numbered as they come in the structure.", "The remaining notes are on the crystal's structure and ground state.", "r²SCAN can give a metal moments that are too large, or that the real one lacks, and can choose the wrong order."], "structure": {"cell": {"a": 8.104, "c": 4.984}, "sites": [["Y", "6h", 0.3794, 0.0637, 0.25], ["Mn", "2b", 0, 0, 0], ["Mn", "2c", "1/3", "2/3", 0.25], ["C", "6h", 0.0341, 0.8056, 0.25], ["C", "6h", 0.1359, 0.7139, 0.25]], "relaxed_in": "r²SCAN", "starting_structure": "a guess, made by putting other elements into another crystal's structure, and relaxing or resizing it with learned potentials"}, "values": {"anisotropy_constant_MJ_per_m3": -0.29, "anisotropy_energy_meV_per_magnetic_atom": -0.13, "easy_plane_at_right_angles_to": "c", "direction_is_clear_of_the_k_point_error": true, "field_that_turns_it_out_of_the_plane_T": 3.1, "spin_magnetisation_T": 0.24, "orbital_moments_μB": {"spins along c": {"Y": -0.005, "Mn1": 0.005, "Mn2": 0.001}, "spins along a": {"Y": -0.004, "Mn1": 0.007, "Mn2": 0.013}}}, "ground_state": {"method": "r²SCAN", "program": "dft", "energy_above_hull_meV_per_atom": 15, "magnetic_order": "ferromagnetic"}, "notes_on_the_results": {"notes": ["Spin–orbit coupling is added to the collinear state by second variation. In r²SCAN the spin moments within atomic spheres are Y −0.05, Mn1 2.34, Mn2 1.22, C1 −0.05, C2 −0.04 μB.", "The spins lie in the plane at right angles to c. Along c they cost 0.130 meV per magnetic atom more, so K = −0.294 MJ/m³, to within about 0.005 from the k-points and how they are summed.", "In meV per magnetic atom, the energy along a less that along c is made of −0.159 from spin–orbit coupling in second variation with smearing, −0.003 from removing the smearing and +0.032 from the dipolar fields between the atoms (without a sample's shape). Half the change in each element's spin–orbit energy is Y −0.027, Mn −0.128, C −0.002. That splits what two elements cause together equally between them, and would add up to the first part if second order were exact.", "Orbital moments are means over a site's atoms, projected on orthogonalised (Löwdin) atomic orbitals, in second variation, and positive where parallel to the atom's spin.", "As a magnet it has no easy axis, and so no magnetic hardness.", "The dipolar part is summed over the spin density of the run without spin–orbit coupling. It leaves out each atom's field on itself, taking an atom to be all the points that lie nearest to it. With touching spheres as the atoms, it would be +0.033 meV per magnetic atom, in place of +0.032.", "In its projected form, r²SCAN sees the spin density only along the direction that is being tested, so a tilt of the spins away from that direction has no exchange field. Symmetry lets the spins cant when they lie along some of these directions. The projected form leaves out the energy of that canting, which can exceed the whole anisotropy, and reverse its sign.", "The finest k-mesh has 1,600 points. The directions' energies are summed on it by tetrahedra, which have no smearing but converge more slowly with the k-mesh. The density, the spin and orbital moments and the elements' shares have a Gaussian smearing of 0.1 eV. The PAW data and the cutoff, of 528 eV, are the defaults of the DFT code."]}, "run_times": {"this_property": ["r²SCAN single point (22 atoms, 200 k-points, spin-polarised): 85 s on 4 vCPUs (Intel Xeon).", "NumPy and SciPy, dipolar sum over the spin density: 33 s on 4 vCPUs (Intel Xeon).", "r²SCAN single point with force-theorem magnetic anisotropy, continued from the converged state (22 atoms, 200 k-points, 1,600-point k-mesh for the non-self-consistent bands, spin-polarised): 12 min on 4 vCPUs (Intel Xeon).", "Together these used 57 vCPU-minutes."]}}